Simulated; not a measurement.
{"formula": "VNiSb2", "space_group": "Pnma", "property": "Bader charges", "method": {"name": "r²SCAN, with Bader's analysis of the density", "program": "our DFT code", "known_error": "In our tests on over 100 crystals, our DFT code's and VASP's mean charges of an element differed by 0.01 e in the median, and by about 0.3 e at most, in perchlorates, where our DFT code's match a calculation with all the electrons."}, "notes": ["Sites are numbered by element in the order of the structure's list, and are given only where an element's atoms differ by 0.05 e or more.", "A Bader charge is not an oxidation state: in a salt it's usually smaller, and in an alloy it also counts how the atoms share the space.", "Our own script averages the atoms' charges, and gives any maximum of the density on a bond between two like atoms of a non-metal or metalloid to those atoms.", "Electrons between the atoms, as in an electride, count as an atom's unless the density has a maximum there.", "The values leave out spin–orbit coupling.", "The remaining notes are on the crystal's structure and ground state.", "r²SCAN can give a metal moments that are too large, or that the real one lacks, and can choose the wrong order."], "structure": {"cell": {"a": 5.6, "b": 3.936, "c": 13.301}, "sites": [["V", "4c", -0.0025, 0.25, 0.1648], ["Ni", "4c", 0.0178, 0.25, 0.3934], ["Sb", "4c", 0.1638, 0.25, 0.6964], ["Sb", "4c", 0.2234, 0.25, 0.9603]], "relaxed_in": "r²SCAN", "starting_structure": "a guess, made by putting other elements into a known structure and scaling its cell"}, "values": {"mean_charges_e": {"V": 0.94, "Ni": -0.31, "Sb": -0.31}, "charges_of_unlike_sites_e": {"Sb1": -0.37, "Sb2": -0.26}, "mean_basin_volumes_Å3": {"V": 12.2, "Ni": 13.8, "Sb": 23.7}}, "ground_state": {"method": "r²SCAN", "program": "our DFT code", "energy_above_hull_meV_per_atom": 153, "magnetic_order": "antiferromagnetic"}, "run_times": {"this_property": ["Our DFT code, r²SCAN single point with Bader charges (16 atoms, 300 k-points, spin-polarised): 2.4 min on 16 vCPUs (Intel Xeon)."]}}